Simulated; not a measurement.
{"series": "Diffusion of Cl in place of Si, with one Si vacancy, along grain boundaries of CoSi2 (fluorite)", "what_changes": "the boundary", "about": "These values are gathered from the members' own records, and the series may have further members that aren't given here. A pair of members is compared in the methods that have both. The methods disagree on it if two put it in opposite orders, each by more than any stated margin, and it's otherwise too close to tell if one is within that margin. Signs are counted likewise. A percentage is null where the mean size is within the margin. Agreement between methods doesn't show that they're right.", "quantities": [{"quantity": "migration barrier in the easiest direction, in eV", "methods_and_checks": ["r²SCAN forms and saddles in the DFT code, from a learned potential's search, with the other methods as single points on those structures, scaled to their own lattices. They're at 0 K, with one defect in a small periodic cell. Each migration barrier counts from the lowest state in its own cell, so a boundary that binds the mover can have a higher one than the crystal and still carry more. A migration barrier leaves out the cost of forming the defect. Antisites weren't sought beside a guest, while one of the host's own defects stands for any small group that was found with that atom less or more. Too few measurements could be compared to pass or fail our migration barriers in conducting compounds. The mean error of r²SCAN was 1.56 eV for 3 loosely measured activation energies of guests in films of TiN (205% of their size, with all of ours too high). Such measurements disagree widely, and a film may have open gaps between its grains. "], "members": [{"member": "Σ3 (112)[1-10] symmetric tilt boundary", "r²SCAN": 1.82, "PBEsol": 1.78, "RPBE": 1.59}, {"member": "Σ11 (113)[1-10] symmetric tilt boundary", "note": "At the boundary a lone Si vacancy's lowest form has antisites in r²SCAN. Those weren't sought systematically beside the guest, so the pair may be only metastable, and its values don't compare with that vacancy's.", "r²SCAN": 2.46, "PBEsol": 2.14, "RPBE": 2.09}, {"member": "Σ5 (310)[001] symmetric tilt boundary", "note": "For Cl in place of Si, with one Si vacancy, at the boundary: the final single point at its highest point along [001] is magnetic, which lowers it by 0.09 eV in r²SCAN, and it wasn't relaxed in that state. At the boundary a lone Si vacancy's lowest form has antisites in r²SCAN. Those weren't sought systematically beside the guest, so the pair may be only metastable, and its values don't compare with that vacancy's.", "r²SCAN": 2.33, "PBEsol": 2.21, "RPBE": 2.07}], "agreement": {"margin": 0.05, "all methods": {"on_each_member's_sign": {"agree": 3, "disagree": 0}, "on_each_pair's_order": {"agree": 2, "disagree": 1}}, "PBEsol against r²SCAN": {"on_each_member's_sign": {"agree": 3, "disagree": 0}, "on_each_pair's_order": {"agree": 2, "disagree": 1}, "mean_difference": -0.16, "mean_absolute_difference_as_percent_of_the_mean_size": 7.3, "mean_absolute_difference_in_changes_between_members_as_percent_of_their_mean_size": 43.7}, "RPBE against r²SCAN": {"on_each_member's_sign": {"agree": 3, "disagree": 0}, "on_each_pair's_order": {"agree": 2, "disagree": 0, "too_close_to_tell": 1}, "mean_difference": -0.287, "mean_absolute_difference_as_percent_of_the_mean_size": 13.0, "mean_absolute_difference_in_changes_between_members_as_percent_of_their_mean_size": 21.9}}}, {"quantity": "segregation energy of the lowest state, in eV (negative where it's bound)", "methods_and_checks": ["r²SCAN forms and saddles in the DFT code, from a learned potential's search, with the other methods as single points on those structures, scaled to their own lattices. They're at 0 K, with one defect in a small periodic cell. Each migration barrier counts from the lowest state in its own cell, so a boundary that binds the mover can have a higher one than the crystal and still carry more. A migration barrier leaves out the cost of forming the defect. Antisites weren't sought beside a guest, while one of the host's own defects stands for any small group that was found with that atom less or more. Too few measurements could be compared to pass or fail our migration barriers in conducting compounds. The mean error of r²SCAN was 1.56 eV for 3 loosely measured activation energies of guests in films of TiN (205% of their size, with all of ours too high). Such measurements disagree widely, and a film may have open gaps between its grains. "], "members": [{"member": "Σ3 (112)[1-10] symmetric tilt boundary", "r²SCAN": -1.6, "PBEsol": -1.57, "RPBE": -1.47}, {"member": "Σ11 (113)[1-10] symmetric tilt boundary", "note": "At the boundary a lone Si vacancy's lowest form has antisites in r²SCAN. Those weren't sought systematically beside the guest, so the pair may be only metastable, and its values don't compare with that vacancy's.", "r²SCAN": -2.31, "PBEsol": -2.21, "RPBE": -2.07}, {"member": "Σ5 (310)[001] symmetric tilt boundary", "note": "For Cl in place of Si, with one Si vacancy, at the boundary: the final single point at its highest point along [001] is magnetic, which lowers it by 0.09 eV in r²SCAN, and it wasn't relaxed in that state. At the boundary a lone Si vacancy's lowest form has antisites in r²SCAN. Those weren't sought systematically beside the guest, so the pair may be only metastable, and its values don't compare with that vacancy's.", "r²SCAN": -3.01, "PBEsol": -2.81, "RPBE": -2.63}], "agreement": {"margin": 0.05, "all methods": {"on_each_member's_sign": {"agree": 3, "disagree": 0}, "on_each_pair's_order": {"agree": 3, "disagree": 0}}, "PBEsol against r²SCAN": {"on_each_member's_sign": {"agree": 3, "disagree": 0}, "on_each_pair's_order": {"agree": 3, "disagree": 0}, "mean_difference": 0.11, "mean_absolute_difference_as_percent_of_the_mean_size": 4.8, "mean_absolute_difference_in_changes_between_members_as_percent_of_their_mean_size": 12.1}, "RPBE against r²SCAN": {"on_each_member's_sign": {"agree": 3, "disagree": 0}, "on_each_pair's_order": {"agree": 3, "disagree": 0}, "mean_difference": 0.25, "mean_absolute_difference_as_percent_of_the_mean_size": 10.8, "mean_absolute_difference_in_changes_between_members_as_percent_of_their_mean_size": 17.7}}}, {"quantity": "migration barrier in the easiest direction less the perfect crystal's, in eV", "methods_and_checks": ["r²SCAN forms and saddles in the DFT code, from a learned potential's search, with the other methods as single points on those structures, scaled to their own lattices. They're at 0 K, with one defect in a small periodic cell. Each migration barrier counts from the lowest state in its own cell, so a boundary that binds the mover can have a higher one than the crystal and still carry more. A migration barrier leaves out the cost of forming the defect. Antisites weren't sought beside a guest, while one of the host's own defects stands for any small group that was found with that atom less or more. Too few measurements could be compared to pass or fail our migration barriers in conducting compounds. The mean error of r²SCAN was 1.56 eV for 3 loosely measured activation energies of guests in films of TiN (205% of their size, with all of ours too high). Such measurements disagree widely, and a film may have open gaps between its grains. "], "members": [{"member": "Σ3 (112)[1-10] symmetric tilt boundary", "r²SCAN": -0.12, "PBEsol": 0.06, "RPBE": -0.01}, {"member": "Σ11 (113)[1-10] symmetric tilt boundary", "note": "At the boundary a lone Si vacancy's lowest form has antisites in r²SCAN. Those weren't sought systematically beside the guest, so the pair may be only metastable, and its values don't compare with that vacancy's.", "r²SCAN": 0.52, "PBEsol": 0.41, "RPBE": 0.48}, {"member": "Σ5 (310)[001] symmetric tilt boundary", "note": "For Cl in place of Si, with one Si vacancy, at the boundary: the final single point at its highest point along [001] is magnetic, which lowers it by 0.09 eV in r²SCAN, and it wasn't relaxed in that state. At the boundary a lone Si vacancy's lowest form has antisites in r²SCAN. Those weren't sought systematically beside the guest, so the pair may be only metastable, and its values don't compare with that vacancy's.", "r²SCAN": 0.39, "PBEsol": 0.48, "RPBE": 0.47}], "agreement": {"margin": 0.05, "all methods": {"on_each_member's_sign": {"agree": 2, "disagree": 1}, "on_each_pair's_order": {"agree": 2, "disagree": 1}}, "PBEsol against r²SCAN": {"on_each_member's_sign": {"agree": 2, "disagree": 1}, "on_each_pair's_order": {"agree": 2, "disagree": 1}, "mean_difference": 0.0533, "mean_absolute_difference_as_percent_of_the_mean_size": 36.9, "mean_absolute_difference_in_changes_between_members_as_percent_of_their_mean_size": 45.3}, "RPBE against r²SCAN": {"on_each_member's_sign": {"agree": 2, "disagree": 0, "too_close_to_tell": 1}, "on_each_pair's_order": {"agree": 2, "disagree": 0, "too_close_to_tell": 1}, "mean_difference": 0.05, "mean_absolute_difference_as_percent_of_the_mean_size": 22.3, "mean_absolute_difference_in_changes_between_members_as_percent_of_their_mean_size": 23.4}}}, {"quantity": "activation energy of that mover's dilute flux in the easiest direction less the perfect crystal's, in eV (with the segregation energy counted)", "methods_and_checks": ["r²SCAN forms and saddles in the DFT code, from a learned potential's search, with the other methods as single points on those structures, scaled to their own lattices. They're at 0 K, with one defect in a small periodic cell. Each migration barrier counts from the lowest state in its own cell, so a boundary that binds the mover can have a higher one than the crystal and still carry more. A migration barrier leaves out the cost of forming the defect. Antisites weren't sought beside a guest, while one of the host's own defects stands for any small group that was found with that atom less or more. Too few measurements could be compared to pass or fail our migration barriers in conducting compounds. The mean error of r²SCAN was 1.56 eV for 3 loosely measured activation energies of guests in films of TiN (205% of their size, with all of ours too high). Such measurements disagree widely, and a film may have open gaps between its grains. "], "members": [{"member": "Σ3 (112)[1-10] symmetric tilt boundary", "r²SCAN": -1.72, "PBEsol": -1.52, "RPBE": -1.49}, {"member": "Σ11 (113)[1-10] symmetric tilt boundary", "note": "At the boundary a lone Si vacancy's lowest form has antisites in r²SCAN. Those weren't sought systematically beside the guest, so the pair may be only metastable, and its values don't compare with that vacancy's.", "r²SCAN": -1.79, "PBEsol": -1.8, "RPBE": -1.59}, {"member": "Σ5 (310)[001] symmetric tilt boundary", "note": "For Cl in place of Si, with one Si vacancy, at the boundary: the final single point at its highest point along [001] is magnetic, which lowers it by 0.09 eV in r²SCAN, and it wasn't relaxed in that state. At the boundary a lone Si vacancy's lowest form has antisites in r²SCAN. Those weren't sought systematically beside the guest, so the pair may be only metastable, and its values don't compare with that vacancy's.", "r²SCAN": -2.62, "PBEsol": -2.33, "RPBE": -2.16}], "agreement": {"margin": 0.05, "all methods": {"on_each_member's_sign": {"agree": 3, "disagree": 0}, "on_each_pair's_order": {"agree": 3, "disagree": 0}}, "PBEsol against r²SCAN": {"on_each_member's_sign": {"agree": 3, "disagree": 0}, "on_each_pair's_order": {"agree": 3, "disagree": 0}, "mean_difference": 0.16, "mean_absolute_difference_as_percent_of_the_mean_size": 8.2, "mean_absolute_difference_in_changes_between_members_as_percent_of_their_mean_size": 33.3}, "RPBE against r²SCAN": {"on_each_member's_sign": {"agree": 3, "disagree": 0}, "on_each_pair's_order": {"agree": 3, "disagree": 0}, "mean_difference": 0.297, "mean_absolute_difference_as_percent_of_the_mean_size": 14.5, "mean_absolute_difference_in_changes_between_members_as_percent_of_their_mean_size": 28.9}}}]}